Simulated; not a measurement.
{"subject": "Diffusion of the Co interstitial along the coincidence interface of Si-terminated CoSi2(111) with two sheets of graphene", "series": ["Interstitials diffusing along the coincidence interface of Si-terminated CoSi2(111) with two sheets of graphene, in which the moving element changes", "Diffusion of the Co interstitial along interfaces of CoSi2 (fluorite), in which the liner or cap changes"], "method": "Plane-wave PAW r²SCAN+rVV10, at a cutoff of 510 eV, with no spin–orbit coupling, zero-point energy, tunnelling or entropy. The periodic cell has 192 sites and one defect, 11.3 Å from its images. Its size is fixed, as are the atoms at its second interface, 13.9 Å away through the CoSi2 and 6.7 Å on the other side. The sheets were kept from sliding as a whole. The perfect crystal's cell has 96 sites, and meshes that are about as dense. A learned potential proposed the defect's forms and the hops between them, some of several atoms at once, from 4.5 Å into the CoSi2, where heights are negative, to 1.0 Å beyond the interface. An optimiser of ours then relaxed on r²SCAN+rVV10's forces the forms that might be lowest, and the forms and saddles of the lowest routes, aiming at 0.03 eV/Å, on 4 k-points and with a Gaussian smearing of 0.25 eV. Those runs had no spin. Hops in which atoms pass from site to site in a ring round the cell, or that take an antisite about half its width from the rest of the defect, were left out. Each relaxed hop was traced from end to end, in steps that move no atom by more than about 1 Å, so a short one may have no points but its ends and its top. No frequencies were calculated. Each energy is a single point on 27 k-points, with a search for lower electronic states, extrapolated from a smearing of 0.15 eV. There the program solves a few k-points and interpolates to the rest, and the search's trials take a coarser mesh. The other methods are such single points on r²SCAN+rVV10's deciding structures, on 27 k-points, scaled to their own volume of CoSi2: rev-vdW-DF2 (390 eV, lengths × 1.0081) and RPBE+D4 (390 eV, lengths × 0.994). Lengths, charges and moments are r²SCAN+rVV10's. A route is a chain of hops that carries the defect on without end, at least partly along the named direction, and its migration barrier is its highest point over that defect's lowest form. Forms with Co on the other element's site, beside an extra atom of that, were sought too, and a barrier counts from one if it's lowest. Hops to them weren't sought systematically, though any that turned up count, and that atom wasn't followed away. The clean interface has the crystal's composition, and a strongly bound defect may mean that a real one doesn't. Each migration barrier counts from the lowest state in its own cell, so where the interface binds the mover it can have a higher one than the crystal and still carry more.", "known_errors": "In random cases without a gap, a second search, twice as hard and on another potential, changed the easiest direction's value by 0.03 eV on average (2% of the mean value), and by over 0.1 eV in 4 of 32, and the other direction's by 0.02 eV on average (1% of the mean value), and by over 0.1 eV in 3 of 32. In tests, mostly of metals' grain boundaries, a new search in a cell of about twice the area changed the easiest direction's value by 0.15 eV on average (8% of the mean value), and by over 0.1 eV in 7 of 12, and the other direction's by 0.13 eV on average (6% of the mean value), and by over 0.1 eV in 3 of 11. One ordered boundary or interface at 0 K isn't a real one, which is more disordered and has many routes. ", "lab_check": "This sort missed its lab check, of activation energies along wires' interfaces. Differences between liners or caps were off by 0.39 eV, or 128% of their measured size. Real liners and caps are often amorphous, and ours are crystals.", "clean_interface": {"method": "r²SCAN+rVV10", "surface_cells_of_wire_and_partner": [3, 7], "angle_between_their_shortest_lattice_vectors_deg": 10.9, "wire_strain_percent": 0, "partner_principal_strains_percent": [0.1, 0.1], "wire_thickness_A": 13.9, "partner_thickness_A": 6.7, "wire_atoms_in_a_full_layer": 27, "wire_atoms_added_at_the_interface": 0, "wires_outer_layers": [{"atoms": 27, "spacing_from_the_partners_first_layer_A": 4.1}], "pairs_across_the_interface": {"Co-C": {"shortest_A": 4.15}, "Si-C": {"shortest_A": 3.4}}, "a_layer_of_the_wire": "It has 3 planes, over which its values are means. The outermost plane is 3.41 Å from the partner's first layer.", "work_of_separation_J_m2": 0.4, "work_of_parting_one_layer_within_the_wire_J_m2": 3.67, "found_by": "learned potentials' searches over translations and the number of the wire's formula units, with the lowest forms relaxed in r²SCAN+rVV10. The orientation and termination were chosen, and the interface was kept sharp."}, "doubts": ["Some of these results are doubtful; see the notes after them."], "in_the_perfect_crystal": [{"defect": "the Co interstitial", "searched": {"PET-OMAT": {"starts": 148, "forms": 16, "paths": 329}, "r²SCAN+rVV10": {"forms": 8, "paths": 2, "further_tops_looked_at": 2}}, "forms": [{"form": "A", "atoms_between_sites": ["Co"], "Co_atom_farthest_off_a_site": {"neighbours_A": {"Si": [2.41, 2.41, 2.41, 2.41, 2.41, 2.41, 2.41, 2.41], "Co": [2.57, 2.58, 2.58, 2.58, 2.58, 2.58]}, "next_atom_beyond_those_A": 4.39, "Voronoi_volume_A3": 10.1, "from_the_nearest_Co_site_A": 2.65, "Bader_charge_e": -0.17}, "host_atoms_well_off_their_sites": 1, "over_the_lowest_form_eV": {"r²SCAN+rVV10": 0.0}}, {"form": "B", "atoms_between_sites": ["Co", "Co"], "Co_atom_farthest_off_a_site": {"neighbours_A": {"Si": [2.4, 2.4, 2.41, 2.41, 2.41, 2.42, 2.44, 2.49], "Co": [2.54, 2.57, 2.57, 2.57, 2.59, 2.59]}, "next_atom_beyond_those_A": 4.3, "Voronoi_volume_A3": 10.2, "from_the_nearest_Co_site_A": 2.63, "Bader_charge_e": -0.16}, "host_atoms_well_off_their_sites": 2, "over_the_lowest_form_eV": {"r²SCAN+rVV10": 1.24}}, {"form": "C", "atoms_between_sites": ["Co", "Co"], "Co_atom_farthest_off_a_site": {"neighbours_A": {"Si": [2.33, 2.34, 2.35, 2.35, 2.43, 2.43, 2.44, 2.44], "Co": [2.57, 2.58, 2.58, 2.6, 2.62]}, "next_atom_beyond_those_A": 3.69, "Voronoi_volume_A3": 10.3, "from_the_nearest_Co_site_A": 2.6, "Bader_charge_e": -0.31}, "host_atoms_well_off_their_sites": 2, "over_the_lowest_form_eV": {"r²SCAN+rVV10": 1.48}}, {"form": "D", "atoms_between_sites": ["Co", "Co"], "Co_atom_farthest_off_a_site": {"neighbours_A": {"Si": [2.36, 2.36, 2.36, 2.36, 2.42, 2.42, 2.42, 2.42], "Co": [2.56, 2.56, 2.57, 2.57, 2.68]}, "next_atom_beyond_those_A": 4.35, "Voronoi_volume_A3": 10.3, "from_the_nearest_Co_site_A": 2.63, "Bader_charge_e": -0.26, "moment_muB": 0.31}, "host_atoms_well_off_their_sites": 2, "over_the_lowest_form_eV": {"r²SCAN+rVV10": 1.76}}, {"form": "E", "atoms_between_sites": ["Co", "Co"], "Co_atom_farthest_off_a_site": {"neighbours_A": {"Si": [2.39, 2.39, 2.4, 2.4, 2.4, 2.41, 2.41, 2.41], "Co": [2.58, 2.58, 2.59, 2.6, 2.6, 2.6]}, "next_atom_beyond_those_A": 4.39, "Voronoi_volume_A3": 10.1, "from_the_nearest_Co_site_A": 2.65, "Bader_charge_e": -0.19}, "host_atoms_well_off_their_sites": 2, "over_the_lowest_form_eV": {"r²SCAN+rVV10": 1.79}}, {"form": "F", "atoms_between_sites": ["Co", "Co", "Co"], "Co_atom_farthest_off_a_site": {"neighbours_A": {"Si": [2.31, 2.31, 2.34, 2.34, 2.38, 2.39, 2.39, 2.39], "Co": [2.57, 2.57, 2.59, 2.59]}, "next_atom_beyond_those_A": 3.7, "Voronoi_volume_A3": 10.2, "from_the_nearest_Co_site_A": 2.65, "Bader_charge_e": -0.41}, "host_atoms_well_off_their_sites": 3, "over_the_lowest_form_eV": {"r²SCAN+rVV10": 2.67}}, {"form": "G", "atoms_between_sites": ["Co", "Co", "Co"], "Co_atom_farthest_off_a_site": {"neighbours_A": {"Si": [2.35, 2.36, 2.39, 2.41, 2.42, 2.43, 2.43, 2.45], "Co": [2.53, 2.55, 2.56, 2.58, 2.7]}, "next_atom_beyond_those_A": 4.26, "Voronoi_volume_A3": 10.4, "from_the_nearest_Co_site_A": 2.6, "Bader_charge_e": -0.25, "moment_muB": 0.24}, "host_atoms_well_off_their_sites": 3, "over_the_lowest_form_eV": {"r²SCAN+rVV10": 2.78}}, {"form": "H", "atoms_between_sites": ["Co", "Co", "Co"], "Co_atom_farthest_off_a_site": {"neighbours_A": {"Si": [2.29, 2.32, 2.34, 2.36, 2.37, 2.38, 2.41, 2.42], "Co": [2.55, 2.59, 2.59, 2.62]}, "next_atom_beyond_those_A": 3.7, "Voronoi_volume_A3": 10.2, "from_the_nearest_Co_site_A": 2.62, "Bader_charge_e": -0.42}, "host_atoms_well_off_their_sites": 3, "over_the_lowest_form_eV": {"r²SCAN+rVV10": 2.94}}], "main_hops": [{"hop": 1, "between_forms": ["A", "D"], "atoms_that_move_A": [["Co", 2.7]], "Co_at_the_top": {"neighbours_A": {"Si": [2.17, 2.17, 2.17, 2.17]}, "next_atom_beyond_those_A": 2.91, "Voronoi_volume_A3": 13.5, "Bader_charge_e": -0.8}, "top_over_its_two_ends_eV": {"r²SCAN+rVV10": [2.74, 0.98]}, "top_over_the_lowest_form_eV": {"r²SCAN+rVV10": 2.74}}], "lowest_route_in_any_direction": {"hops_in_a_repeat": 2, "repeat_A": 5.31, "highest_hop": 1, "migration_barrier_eV": {"r²SCAN+rVV10": 2.74, "rev-vdW-DF2": 2.42, "RPBE+D4": 2.76}}}], "at_the_interface": [{"defect": "the Co interstitial", "searched": {"PET-OMAT": {"starts": 179, "forms": 18, "paths": 840}, "r²SCAN+rVV10": {"forms": 9, "paths": 3, "further_tops_looked_at": 1}}, "forms": [{"form": "A", "atoms_between_sites": ["Co"], "Co_atom_farthest_off_a_site": {"height_A": -3.93, "neighbours_A": {"Si": [2.36, 2.39, 2.39, 2.39, 2.41, 2.41, 2.41, 2.42], "Co": [2.57, 2.57, 2.57, 2.59, 2.59, 2.6]}, "next_atom_beyond_those_A": 4.35, "Voronoi_volume_A3": 10.0, "from_the_nearest_Co_site_A": 2.62, "Bader_charge_e": -0.23}, "host_atoms_well_off_their_sites": 1, "over_the_lowest_form_eV": {"r²SCAN+rVV10": 0.0}}, {"form": "B", "atoms_between_sites": ["Co"], "Co_atom_farthest_off_a_site": {"height_A": -1.06, "neighbours_A": {"Si": [2.2, 2.28, 2.28, 2.29], "Co": [2.52, 2.52, 2.52], "C": [2.83, 2.83]}, "next_atom_beyond_those_A": 3.22, "Voronoi_volume_A3": 13.7, "from_the_nearest_Co_site_A": 2.51, "Bader_charge_e": -0.11, "moment_muB": 1.48}, "host_atoms_well_off_their_sites": 1, "over_the_lowest_form_eV": {"r²SCAN+rVV10": 0.47}}, {"form": "C", "atoms_between_sites": ["Co", "Co"], "Co_atom_farthest_off_a_site": {"height_A": -3.96, "neighbours_A": {"Si": [2.32, 2.32, 2.34, 2.41, 2.43, 2.43, 2.44, 2.45], "Co": [2.57, 2.58, 2.59, 2.63, 2.66]}, "next_atom_beyond_those_A": 3.69, "Voronoi_volume_A3": 10.5, "from_the_nearest_Co_site_A": 2.59, "Bader_charge_e": -0.32}, "host_atoms_well_off_their_sites": 2, "over_the_lowest_form_eV": {"r²SCAN+rVV10": 1.05}}, {"form": "D", "atoms_between_sites": ["Co", "Co"], "Co_atom_farthest_off_a_site": {"height_A": -3.93, "neighbours_A": {"Si": [2.35, 2.35, 2.35, 2.36, 2.38, 2.41, 2.42, 2.42], "Co": [2.55, 2.56, 2.58, 2.58, 2.63]}, "next_atom_beyond_those_A": 3.67, "Voronoi_volume_A3": 10.2, "from_the_nearest_Co_site_A": 2.61, "Bader_charge_e": -0.34, "moment_muB": -0.07}, "host_atoms_well_off_their_sites": 2, "over_the_lowest_form_eV": {"r²SCAN+rVV10": 1.46}}, {"form": "E", "atoms_between_sites": ["Co"], "Co_atom_farthest_off_a_site": {"height_A": -0.25, "neighbours_A": {"C": [2.09, 2.11, 2.43, 2.47], "Co": [2.28], "Si": [2.45, 2.51, 2.52]}, "next_atom_beyond_those_A": 2.77, "Voronoi_volume_A3": 14.0, "from_the_nearest_Co_site_A": 2.12, "Bader_charge_e": 0.37, "moment_muB": 1.54}, "host_atoms_well_off_their_sites": 1, "over_the_lowest_form_eV": {"r²SCAN+rVV10": 1.48}}], "main_hops": [{"hop": 1, "between_forms": ["B", "E"], "atoms_that_move_A": [["Co", 2.18]], "Co_at_the_top": {"height_A": -0.23, "neighbours_A": {"C": [2.05, 2.2, 2.23, 2.56, 2.6], "Si": [2.33, 2.34], "Co": [2.44]}, "next_atom_beyond_those_A": 2.76, "Voronoi_volume_A3": 14.3, "Bader_charge_e": 0.39, "moment_muB": 1.62}, "top_over_its_two_ends_eV": {"r²SCAN+rVV10": [0.95, -0.06]}, "top_over_the_lowest_form_eV": {"r²SCAN+rVV10": 1.42}}, {"hop": 2, "between_forms": ["B", "E"], "atoms_that_move_A": [["Co", 2.49]], "Co_at_the_top": {"height_A": -0.28, "neighbours_A": {"C": [2.05, 2.18, 2.44], "Co": [2.27], "Si": [2.32, 2.35]}, "next_atom_beyond_those_A": 2.7, "Voronoi_volume_A3": 14.8, "Bader_charge_e": 0.35, "moment_muB": 1.73}, "top_over_its_two_ends_eV": {"r²SCAN+rVV10": [0.97, -0.04]}, "top_over_the_lowest_form_eV": {"r²SCAN+rVV10": 1.44}}, {"hop": 3, "between_forms": ["B", "E"], "atoms_that_move_A": [["Co", 2.27]], "Co_at_the_top": {"height_A": -0.3, "neighbours_A": {"C": [2.05, 2.14, 2.54], "Si": [2.29, 2.34], "Co": [2.31]}, "next_atom_beyond_those_A": 2.72, "Voronoi_volume_A3": 15.1, "Bader_charge_e": 0.35, "moment_muB": 1.71}, "top_over_its_two_ends_eV": {"r²SCAN+rVV10": [1.08, 0.07]}, "top_over_the_lowest_form_eV": {"r²SCAN+rVV10": 1.55}}], "lowest_route_along_[-101]": {"hops_in_a_repeat": 4, "repeat_A": {"[-101]": 5.63, "[1-21]": 3.25}, "highest_hop": 3, "migration_barrier_eV": {"r²SCAN+rVV10": 1.55, "rev-vdW-DF2": 1.73, "RPBE+D4": 2.07}}, "lowest_route_along_[1-21]": {"hops_in_a_repeat": 4, "repeat_A": {"[-101]": 5.63, "[1-21]": 3.25}, "highest_hop": 3, "migration_barrier_eV": {"r²SCAN+rVV10": 1.55, "rev-vdW-DF2": 1.73, "RPBE+D4": 2.07}}}], "result": {"in the perfect crystal": {"migration_barrier_eV": {"r²SCAN+rVV10": 2.74, "rev-vdW-DF2": 2.42, "RPBE+D4": 2.76}}, "along [-101]": {"migration_barrier_eV": {"r²SCAN+rVV10": 1.55, "rev-vdW-DF2": 1.73, "RPBE+D4": 2.07}}, "along [1-21]": {"migration_barrier_eV": {"r²SCAN+rVV10": 1.55, "rev-vdW-DF2": 1.73, "RPBE+D4": 2.07}}, "segregation_energy_eV_negative_if_bound": {"r²SCAN+rVV10": -0.23, "rev-vdW-DF2": -0.25, "RPBE+D4": -0.19}, "easiest_top_over_the_lowest_state_in_the_perfect_crystal_eV": {"r²SCAN+rVV10": 1.32, "rev-vdW-DF2": 1.48, "RPBE+D4": 1.87}, "easiest_direction_less_the_perfect_crystal_eV": {"r²SCAN+rVV10": -1.19, "rev-vdW-DF2": -0.68, "RPBE+D4": -0.7}, "agreement": "The methods agree on the sign. In r²SCAN+rVV10, rev-vdW-DF2 and RPBE+D4 the migration barrier is lower along the interface. They span 0.51 eV, or 43% of the largest.", "with_the_segregation_energy_counted": {"about": "That difference plus the segregation energy is the change in the activation energy of the flux that this defect carries, while it's dilute and in equilibrium with the perfect crystal. A strongly bound one soon fills its sites, and then gains less. Another defect may carry more.", "easiest_direction_less_the_perfect_crystal_eV": {"r²SCAN+rVV10": -1.42, "rev-vdW-DF2": -0.94, "RPBE+D4": -0.89}, "agreement": "The methods agree on the sign. In r²SCAN+rVV10, rev-vdW-DF2 and RPBE+D4 that flux has a lower activation energy along the interface. They span 0.53 eV, or 37% of the largest."}, "log10_rates": {"about": "The common logarithm of (kT/h) exp(−E/kT), per second, with that migration barrier as E. The prefactor is assumed, and entropies and correlation are left out, so it may be off by a few powers of ten. It's for a defect that is already there.", "at_100_C": {"easiest direction": {"r²SCAN+rVV10": -8.0, "rev-vdW-DF2": -10.5, "RPBE+D4": -15.1, "spread": 7.1}, "perfect crystal": {"r²SCAN+rVV10": -24.1, "rev-vdW-DF2": -19.8, "RPBE+D4": -24.4, "spread": 4.6}}, "at_400_C": {"easiest direction": {"r²SCAN+rVV10": 1.5, "rev-vdW-DF2": 0.2, "RPBE+D4": -2.4, "spread": 3.9}, "perfect crystal": {"r²SCAN+rVV10": -7.4, "rev-vdW-DF2": -5.0, "RPBE+D4": -7.5, "spread": 2.5}}}}, "structures": {"of": "the Co interstitial, at the interface, relaxed in r²SCAN+rVV10", "cell_A": [[5.6295, 9.7506, 0.0], [-11.259, 0.0, 0.0], [0.0, 0.0, 20.6422]], "interface_at_z_A": 10.32, "symbols": "Si Si Si Si Si Si C C C C C C C C C C C C C C Si Si Si Si Si Si C C C C C C C C C C C C C C Si Si Si Si Si Si C C C C C C C C C C C C C C Co Co Co Co Co Co Co Co Co Si Si Si Si Si Si Si Si Si Si Si Si Si Si Si Si Si Si C C C C C C C C C C C C C C Si Si Si Si Si Si Si Si Si Si Si Si Si Si Si Si Si Si C C C C C C C C C C C C C C Si Si Si Si Si Si Si Si Si Si Si Si Si Si Si Si Si Si C C C C C C C C C C C C C C Co Co Co Co Co Co Co Co Co Co Co Co Co Co Co Co Co Co Co Co Co Co Co Co Co Co Co Co", "lowest_form_A": [[-3.5, 3.55, 18.77], [-5.38, 6.8, 18.77], [-1.63, 6.8, 18.77], [-5.38, 4.63, 20.19], [-1.63, 4.63, 20.19], [-3.5, 7.88, 20.19], [-1.63, 4.63, 15.36], [-1.89, 3.24, 15.36], [-4.04, 5.1, 15.36], [-4.31, 3.7, 15.36], [-3.24, 2.78, 15.37], [-3.5, 7.88, 15.37], [-0.82, 2.31, 15.36], [-1.09, 0.92, 15.36], [-0.02, 6.49, 15.36], [-0.29, 5.1, 15.36], [-4.84, 7.42, 15.37], [-5.11, 6.02, 15.36], [-2.43, 6.95, 15.37], [-2.7, 5.56, 15.36], [2.12, 0.3, 18.77], [0.25, 3.55, 18.77], [4.0, 3.55, 18.77], [0.25, 1.38, 20.19], [4.0, 1.38, 20.19], [2.13, 4.63, 20.19], [4.0, 1.38, 15.36], [3.74, -0.01, 15.36], [1.59, 1.85, 15.36], [1.32, 0.45, 15.36], [2.39, -0.48, 15.37], [2.13, 4.63, 15.37], [4.81, -0.94, 15.36], [4.54, -2.33, 15.36], [5.61, 3.24, 15.36], [5.34, 1.85, 15.36], [0.79, 4.17, 15.37], [0.52, 2.78, 15.36], [3.2, 3.7, 15.37], [2.93, 2.31, 15.36], [2.12, 6.8, 18.77], [0.25, 10.05, 18.77], [4.0, 10.05, 18.77], [0.25, 7.88, 20.19], [4.0, 7.88, 20.19], [2.13, 11.13, 20.19], [4.0, 7.88, 15.36], [3.74, 6.49, 15.36], [1.59, 8.35, 15.36], [1.32, 6.95, 15.36], [2.39, 6.02, 15.37], [2.13, 11.13, 15.37], [4.81, 5.56, 15.36], [4.54, 4.17, 15.36], [5.61, 9.74, 15.36], [5.34, 8.35, 15.36], [0.79, 10.67, 15.37], [0.52, 9.28, 15.36], [3.2, 10.2, 15.37], [2.93, 8.81, 15.36], [-5.38, 8.97, 19.42], [-1.63, 2.47, 19.42], [-3.5, 5.71, 19.42], [0.25, 5.72, 19.42], [4.0, -0.78, 19.42], [2.13, 2.46, 19.42], [0.25, 12.22, 19.42], [4.0, 5.72, 19.42], [2.13, 8.96, 19.42], [-1.62, 2.47, 1.07], [-3.5, 5.71, 1.07], [-5.38, 8.97, 1.07], [-3.5, 3.55, 2.57], [-5.38, 6.8, 2.6], [-1.62, 6.8, 2.6], [-5.4, 4.63, 4.15], [-1.63, 4.63, 4.15], [-3.51, 7.87, 4.03], [-1.64, 2.46, 5.66], [-3.51, 5.61, 5.63], [-5.48, 9.01, 5.63], [-3.51, 3.54, 7.19], [-5.46, 6.75, 7.25], [-1.56, 6.75, 7.25], [-5.37, 4.61, 8.6], [-1.65, 4.61, 8.6], [-3.51, 7.87, 8.81], [-1.63, 4.63, 12.01], [-2.97, 4.17, 12.01], [-4.04, 5.1, 12.02], [-5.38, 4.63, 12.02], [-3.24, 2.78, 12.01], [-4.58, 8.81, 12.02], [-0.82, 2.31, 12.02], [-2.16, 1.85, 12.01], [-0.02, 6.49, 12.02], [-1.36, 6.03, 12.02], [-4.84, 7.42, 12.02], [-0.55, 3.7, 12.01], [-2.43, 6.95, 12.02], [-3.77, 6.49, 12.02], [4.0, -0.78, 1.07], [2.12, 2.47, 1.07], [0.25, 5.72, 1.07], [2.12, 0.3, 2.6], [0.25, 3.55, 2.59], [4.0, 3.55, 2.58], [0.25, 1.38, 4.15], [3.98, 1.38, 4.15], [2.12, 4.62, 4.15], [4.08, -0.74, 5.63], [2.12, 2.45, 5.67], [0.24, 5.71, 5.67], [2.12, 0.37, 7.25], [0.25, 3.54, 7.19], [3.99, 3.54, 7.19], [0.22, 1.36, 8.6], [4.01, 1.36, 8.6], [2.12, 4.62, 8.65], [4.0, 1.38, 12.01], [2.66, 0.92, 12.02], [1.59, 1.85, 12.02], [0.25, 1.38, 12.02], [2.39, -0.48, 12.02], [1.05, 5.56, 12.02], [4.81, -0.94, 12.02], [3.47, -1.4, 12.02], [5.61, 3.24, 12.02], [4.27, 2.78, 12.01], [0.79, 4.17, 12.02], [5.08, 0.45, 12.01], [3.2, 3.7, 12.02], [1.86, 3.24, 12.02], [4.0, 5.71, 1.06], [2.12, 8.96, 1.07], [0.24, 12.22, 1.07], [2.12, 6.8, 2.58], [0.25, 10.05, 2.57], [4.0, 10.05, 2.57], [0.24, 7.86, 4.15], [4.0, 7.86, 4.15], [2.12, 11.12, 4.12], [4.0, 5.71, 5.67], [2.12, 8.96, 5.66], [0.24, 12.21, 5.66], [2.12, 6.78, 7.19], [0.24, 10.04, 7.19], [4.0, 10.04, 7.19], [0.24, 7.89, 8.6], [3.99, 7.89, 8.6], [2.12, 11.12, 8.58], [4.0, 7.88, 12.01], [2.66, 7.42, 12.01], [1.59, 8.35, 12.02], [0.25, 7.88, 12.02], [2.39, 6.03, 12.02], [1.05, 12.06, 12.01], [4.81, 5.56, 12.02], [3.47, 5.1, 12.02], [5.61, 9.74, 12.02], [4.27, 9.28, 12.01], [0.79, 10.67, 12.01], [5.08, 6.95, 12.02], [3.2, 10.2, 12.01], [1.86, 9.74, 12.01], [-3.5, 7.88, 1.81], [-5.38, 4.64, 1.85], [-1.62, 4.64, 1.86], [-1.68, 6.82, 4.93], [-3.51, 3.51, 4.87], [-5.34, 6.82, 4.93], [-5.34, 8.93, 7.9], [-1.64, 2.45, 7.95], [-3.51, 5.76, 7.9], [2.13, 4.63, 1.85], [0.26, 1.38, 1.85], [4.0, 1.38, 1.86], [3.99, 3.54, 4.89], [2.12, 0.24, 4.93], [0.25, 3.54, 4.89], [0.26, 5.69, 7.98], [3.94, -0.82, 7.9], [2.12, 2.48, 7.98], [2.12, 11.13, 1.82], [0.24, 7.88, 1.85], [4.01, 7.88, 1.85], [3.97, 10.05, 4.87], [2.12, 6.78, 4.89], [0.26, 10.05, 4.87], [0.25, 12.2, 7.95], [3.98, 5.69, 7.98], [2.12, 8.96, 7.95], [2.12, -1.88, 6.39]], "top_of_the_easiest_route_A": [[-3.5, 3.55, 18.77], [-5.38, 6.8, 18.77], [-1.63, 6.8, 18.77], [-5.38, 4.63, 20.19], [-1.63, 4.63, 20.19], [-3.5, 7.88, 20.19], [-1.63, 4.63, 15.36], [-1.89, 3.24, 15.36], [-4.04, 5.1, 15.36], [-4.31, 3.7, 15.36], [-3.24, 2.78, 15.37], [-3.5, 7.88, 15.37], [-0.82, 2.31, 15.36], [-1.09, 0.92, 15.36], [-0.02, 6.49, 15.36], [-0.29, 5.1, 15.36], [-4.84, 7.42, 15.37], [-5.11, 6.02, 15.36], [-2.43, 6.95, 15.37], [-2.7, 5.56, 15.36], [2.12, 0.3, 18.77], [0.25, 3.55, 18.77], [4.0, 3.55, 18.77], [0.25, 1.38, 20.19], [4.0, 1.38, 20.19], [2.13, 4.63, 20.19], [4.0, 1.38, 15.36], [3.74, -0.01, 15.36], [1.59, 1.85, 15.36], [1.32, 0.45, 15.36], [2.39, -0.48, 15.37], [2.13, 4.63, 15.37], [4.81, -0.94, 15.36], [4.54, -2.33, 15.36], [5.61, 3.24, 15.36], [5.34, 1.85, 15.36], [0.79, 4.17, 15.37], [0.52, 2.78, 15.36], [3.2, 3.7, 15.37], [2.93, 2.31, 15.36], [2.12, 6.8, 18.77], [0.25, 10.05, 18.77], [4.0, 10.05, 18.77], [0.25, 7.88, 20.19], [4.0, 7.88, 20.19], [2.13, 11.13, 20.19], [4.0, 7.88, 15.36], [3.74, 6.49, 15.36], [1.59, 8.35, 15.36], [1.32, 6.95, 15.36], [2.39, 6.02, 15.37], [2.13, 11.13, 15.37], [4.81, 5.56, 15.36], [4.54, 4.17, 15.36], [5.61, 9.74, 15.36], [5.34, 8.35, 15.36], [0.79, 10.67, 15.37], [0.52, 9.28, 15.36], [3.2, 10.2, 15.37], [2.93, 8.81, 15.36], [-5.38, 8.97, 19.42], [-1.63, 2.47, 19.42], [-3.5, 5.71, 19.42], [0.25, 5.72, 19.42], [4.0, -0.78, 19.42], [2.13, 2.46, 19.42], [0.25, 12.22, 19.42], [4.0, 5.72, 19.42], [2.13, 8.96, 19.42], [-1.63, 2.47, 1.07], [-3.51, 5.72, 1.07], [-5.39, 8.97, 1.07], [-3.51, 3.56, 2.59], [-5.39, 6.8, 2.57], [-1.64, 6.8, 2.58], [-5.4, 4.64, 4.14], [-1.66, 4.64, 4.15], [-3.53, 7.89, 4.14], [-1.65, 2.48, 5.66], [-3.54, 5.73, 5.66], [-5.4, 8.97, 5.65], [-3.54, 3.57, 7.2], [-5.42, 6.8, 7.16], [-1.66, 6.81, 7.19], [-5.44, 4.67, 8.67], [-1.66, 4.65, 8.59], [-3.51, 7.91, 8.56], [-1.62, 4.63, 12.02], [-2.96, 4.17, 12.03], [-4.03, 5.09, 12.04], [-5.36, 4.62, 12.02], [-3.23, 2.77, 12.02], [-4.57, 8.81, 12.0], [-0.82, 2.31, 12.01], [-2.16, 1.85, 12.01], [-0.02, 6.49, 12.02], [-1.35, 6.02, 12.02], [-4.83, 7.42, 12.0], [-0.55, 3.7, 12.01], [-2.43, 6.95, 12.02], [-3.76, 6.49, 12.03], [4.0, -0.78, 1.07], [2.12, 2.47, 1.07], [0.24, 5.72, 1.07], [2.12, 0.3, 2.58], [0.24, 3.55, 2.58], [4.0, 3.56, 2.57], [0.22, 1.39, 4.15], [3.98, 1.38, 4.14], [2.1, 4.64, 4.14], [3.98, -0.77, 5.66], [2.1, 2.48, 5.65], [0.22, 5.73, 5.65], [2.1, 0.31, 7.19], [0.21, 3.56, 7.18], [3.97, 3.56, 7.16], [0.22, 1.39, 8.58], [3.97, 1.4, 8.59], [2.07, 4.64, 8.57], [4.01, 1.38, 12.01], [2.66, 0.92, 12.01], [1.59, 1.84, 12.01], [0.25, 1.38, 12.0], [2.4, -0.47, 12.0], [1.05, 5.56, 12.02], [4.81, -0.94, 12.02], [3.47, -1.4, 12.01], [5.62, 3.23, 12.03], [4.27, 2.77, 12.02], [0.79, 4.16, 12.01], [5.08, 0.45, 12.01], [3.2, 3.7, 12.01], [1.86, 3.24, 12.01], [4.0, 5.72, 1.06], [2.12, 8.97, 1.07], [0.24, 12.22, 1.07], [2.12, 6.8, 2.56], [0.24, 10.06, 2.58], [4.0, 10.06, 2.59], [0.21, 7.9, 4.15], [3.98, 7.89, 4.14], [2.1, 11.14, 4.15], [3.97, 5.72, 5.61], [2.1, 8.98, 5.66], [0.22, 12.23, 5.67], [2.08, 6.81, 7.15], [0.24, 10.08, 7.19], [3.98, 10.06, 7.2], [0.22, 7.89, 8.59], [3.98, 7.88, 8.64], [2.09, 11.14, 8.59], [4.0, 7.89, 11.99], [2.66, 7.42, 12.02], [1.59, 8.35, 12.03], [0.25, 7.88, 12.02], [2.39, 6.02, 12.02], [1.06, 12.06, 12.02], [4.81, 5.55, 11.99], [3.46, 5.09, 11.99], [5.61, 9.74, 12.0], [4.27, 9.28, 12.0], [0.79, 10.67, 12.02], [5.08, 6.96, 11.96], [3.2, 10.2, 12.01], [1.86, 9.74, 12.02], [-3.51, 7.89, 1.84], [-5.38, 4.64, 1.84], [-1.63, 4.64, 1.85], [-1.66, 6.81, 4.89], [-3.53, 3.56, 4.9], [-5.4, 6.81, 4.87], [-5.41, 8.96, 7.93], [-1.66, 2.48, 7.94], [-3.56, 5.74, 7.96], [2.12, 4.64, 1.84], [0.24, 1.39, 1.85], [4.0, 1.39, 1.84], [3.98, 3.55, 4.86], [2.1, 0.3, 4.89], [0.22, 3.56, 4.88], [0.22, 5.73, 7.94], [3.99, -0.76, 7.94], [2.1, 2.48, 7.94], [2.12, 11.14, 1.85], [0.24, 7.89, 1.84], [4.0, 7.89, 1.84], [3.98, 10.06, 4.89], [2.09, 6.82, 4.86], [0.23, 10.06, 4.89], [0.21, 12.26, 7.96], [3.92, 5.71, 7.88], [2.11, 8.96, 7.95], [-0.95, -3.62, 10.03]]}, "notes_on_the_results": {"doubts": ["For the Co interstitial, at the interface: the final single point at its highest point along [-101] is magnetic, which lowers it by 0.55 eV in r²SCAN+rVV10, 0.08 eV in rev-vdW-DF2 and 0.12 eV in RPBE+D4, and it wasn't relaxed in that state.", "For the Co interstitial, at the interface: the final single points moved its barrier along [-101] by -0.46 eV, or 23%, so another route might be lower at their settings.", "For the Co interstitial, at the interface: the final single point at its highest point along [1-21] is magnetic, which lowers it by 0.55 eV in r²SCAN+rVV10, 0.08 eV in rev-vdW-DF2 and 0.12 eV in RPBE+D4, and it wasn't relaxed in that state.", "For the Co interstitial, at the interface: the final single points moved its barrier along [1-21] by -0.46 eV, or 23%, so another route might be lower at their settings.", "For the Co interstitial, in the perfect crystal: in RPBE+D4, the program warns that its dispersion energy at its highest point in any direction may not compare with other structures'."]}, "run_times": ["r²SCAN+rVV10 stresses of the perfect crystal, for its lattice, in the DFT code (3 atoms): 8 s on 16 vCPUs (AMD EPYC).", "search for forms and paths on the learned potential PET-OMAT (193 atoms): 4,279 s on 16 vCPUs (Intel Xeon).", "r²SCAN+rVV10 relaxations of forms, paths and saddles in the DFT code, 17 runs (97 to 193 atoms): 134 to 2,788 s each on 8 vCPUs (AMD EPYC, Intel Xeon).", "search for forms and paths on the learned potential PET-OMAT, 8 runs (97 to 193 atoms): 2 to 3,067 s each on 8 vCPUs (AMD EPYC, Intel Xeon).", "r²SCAN+rVV10 single point, with a search for lower electronic states, in the DFT code, 8 runs (193 atoms): 816 to 2,595 s each on 16 vCPUs (AMD EPYC, Intel Xeon).", "rev-vdW-DF2 stresses of the perfect crystal, for its lattice, in the DFT code (3 atoms): 11 s on 16 vCPUs (AMD EPYC).", "rev-vdW-DF2 single point, with a search for lower electronic states, in the DFT code, 2 runs (193 atoms): 448 to 487 s each on 16 vCPUs (AMD EPYC, Intel Xeon).", "RPBE+D4 stresses of the perfect crystal, for its lattice, in the DFT code (3 atoms): 8 s on 16 vCPUs (AMD EPYC).", "RPBE+D4 single point, with a search for lower electronic states, in the DFT code, 2 runs (193 atoms): 703 to 1,688 s each on 16 vCPUs (Intel Xeon).", "r²SCAN+rVV10 single point, with a search for lower electronic states, in the DFT code (192 atoms): 38 s on one H100.", "rev-vdW-DF2 single point, with a search for lower electronic states, in the DFT code (192 atoms): 20 s on one H200.", "RPBE+D4 single point, with a search for lower electronic states, in the DFT code (192 atoms): 22 s on one H100.", "r²SCAN+rVV10 single point, with a search for lower electronic states, in the DFT code, 8 runs (96 to 97 atoms): 513 to 859 s each on 8 vCPUs (AMD EPYC, Intel Xeon).", "r²SCAN+rVV10 single point, with a search for lower electronic states, in the DFT code, in which at least one calculation stopped for want of memory, 2 runs (97 atoms): 894 to 1,053 s each on 8 vCPUs (AMD EPYC).", "r²SCAN+rVV10 single point, with a search for lower electronic states, in the DFT code, 2 runs (97 atoms): 37 to 45 s each on one H200.", "rev-vdW-DF2 single point, with a search for lower electronic states, in the DFT code, 3 runs (96 to 97 atoms): 200 to 470 s each on 8 vCPUs (AMD EPYC, Intel Xeon).", "RPBE+D4 single point, with a search for lower electronic states, in the DFT code, 3 runs (96 to 97 atoms): 223 to 255 s each on 8 vCPUs (AMD EPYC, Intel Xeon)."]}